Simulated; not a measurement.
{"formula": "La2In3Ge3", "space_group": "Pmmm", "property": "orbital make-up of the electronic states", "method": {"name": "r²SCAN, with Löwdin's projections of the states", "program": "our DFT code", "known_error": "In our tests on 61 crystals, our DFT code and VASP agreed within 0.05 eV on a centre and 1 point on a share nine times in ten, but another choice of orbitals often changes a share by 10 to 60% of itself, and typically moves a centre by 0.1 eV, or by 0.3 for an early metal's d and 0.7 for a metal's p."}, "notes": ["Our DFT code projects the states on free atoms' orbitals, made orthogonal by Löwdin's method, and our own script averages over energy, so counts and shares are approximate.", "A shell's centre is the mean energy of the middle 80% of its filled states, over all its element's atoms, and its marks are the means around their 10% and 90% points. Its count includes its share of the bonds, so a formally empty shell has one too.", "Energies are from the Fermi level, and states are counted down to −12 eV, or −17 for La 5d, In 5s, In 5p, Ge 4s and Ge 4p. A shell may have gaps between its marks, so its centre is a mean and needn't be a level. Weight in a distant band can pull a mark far out, and the centre too.", "Densities of states are of both spins, and are converged to about 5%, except beside narrow peaks and in dips. Those at the Fermi level are averaged over about 0.1 eV, so beside a steep edge they take in its tail.", "The rest of the states lies in shells that aren't named, such as most elements' outer s, or in no orbital, as between the atoms. Most metals' empty p shells aren't projected on, so their neighbours' counts and shares take in part of that weight.", "The d shell of La is wide enough to take in part of the neighbours' states, so its weight in the filled states and at the Fermi level can be too high.", "The f shell of La is empty in the free atom, so its count is mixed in from other states, and its weight in the filled states and at the Fermi level depends much on the projection.", "These states are calculated without spin–orbit coupling, which would split In 5p."], "values": {"filled_shells": {"La 5d": {"electrons_per_atom": 2.4, "centre_eV": -2.65, "lower_mark_eV": -7.4, "upper_mark_eV": -0.6}, "La 4f": {"electrons_per_atom": 0.2, "centre_eV": -1.29, "lower_mark_eV": -4.6, "upper_mark_eV": -0.1}, "In 5s": {"electrons_per_atom": 1.2, "centre_eV": -5.15, "lower_mark_eV": -7.9, "upper_mark_eV": -1.9}, "In 5p": {"electrons_per_atom": 1.7, "centre_eV": -3.03, "lower_mark_eV": -8.5, "upper_mark_eV": -0.6}, "Ge 4s": {"electrons_per_atom": 1.5, "centre_eV": -7.91, "lower_mark_eV": -9.5, "upper_mark_eV": -3.5}, "Ge 4p": {"electrons_per_atom": 2.5, "centre_eV": -2.37, "lower_mark_eV": -5.9, "upper_mark_eV": -0.7}}, "states_at_the_fermi_level_per_eV_per_atom": 0.51, "mean_states_per_eV_per_atom_in_ranges_from_the_fermi_level": {"−1.5 to 0 eV": 0.48, "−0.3 to 0 eV": 0.48, "0 to 0.3 eV": 0.49, "0 to 1.5 eV": 0.55}, "shares_at_the_fermi_level_percent": {"Ge 4p": 32, "In 5p": 24, "La 5d": 22, "La 4f": 8, "In 5s": 6, "Ge 4s": 4, "the rest": 3}, "states_at_the_fermi_level_per_eV_per_atom_of_its_element": {"La 5d": 0.45, "La 4f": 0.16, "In 5s": 0.087, "In 5p": 0.32, "Ge 4s": 0.06, "Ge 4p": 0.43}}, "structure": {"cell": {"a": 4.614, "b": 4.819, "c": 8.792}, "sites": [["La", "2q", 0, 0, 0.2606], ["In", "1e", 0, 0.5, 0], ["In", "2t", 0.5, 0.5, 0.261], ["Ge", "1b", 0.5, 0, 0], ["Ge", "1d", 0.5, 0, 0.5], ["Ge", "1g", 0, 0.5, 0.5]], "relaxed_in": "r²SCAN", "starting_structure": "a guess, made by putting other elements into another crystal's structure, and relaxing or resizing it with learned potentials"}, "ground_state": {"method": "r²SCAN", "program": "our DFT code", "energy_above_hull_meV_per_atom": 81, "magnetic_order": "none"}, "notes_on_the_results": {"notes": ["Within 1.5 eV of the Fermi level the density of states, per eV and atom and averaged over about 0.1 eV, is highest (0.70) at +1.35 eV. Within 1.5 eV of the Fermi level it is lowest (0.33) at −0.35 eV."]}, "run_times": {"this_property": ["Our DFT code, r²SCAN single point with density of states (8 atoms, 256 k-points, 1,568-point k-mesh for the density of states): 29 s on 16 vCPUs (AMD EPYC)."]}}